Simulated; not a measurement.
{"formula": "BaNi2S4", "space_group": "P2_1/m", "property": "orbital make-up of the electronic states", "method": {"name": "r²SCAN, with Löwdin's projections of the states", "program": "our DFT code", "known_error": "In our tests on 61 crystals, our DFT code and VASP agreed within 0.05 eV on a centre and 1 point on a share nine times in ten, but another choice of orbitals often changes a share by 10 to 60% of itself, and typically moves a centre by 0.1 eV, or by 0.3 for an early metal's d and 0.7 for a metal's p."}, "notes": ["Our DFT code projects the states on free atoms' orbitals, made orthogonal by Löwdin's method, and our own script averages over energy, so counts and shares are approximate.", "A shell's centre is the mean energy of the middle 80% of its filled states, over all its element's atoms, and its marks are the means around their 10% and 90% points. Its count includes its share of the bonds, so a formally empty shell has one too.", "Energies are from the valence-band top, and states are counted down to −12 eV, or −17 for Ba 5p and S 3p. A shell may have gaps between its marks, so its centre is a mean and needn't be a level. Weight in a distant band can pull a mark far out, and the centre too.", "The shares of the highest filled and the lowest empty state are means over any states that are degenerate with them. Those within 0.3 eV can differ, since a flatter band nearby can outweigh that state.", "The rest of the states lies in shells that aren't named, such as most elements' outer s, or in no orbital, as between the atoms. Most metals' empty p shells aren't projected on, so their neighbours' counts and shares take in part of that weight.", "The empty d shell of Ba is projected on for the shares, and not for the counts.", "The d shell of Ba is wide enough to take in part of the neighbours' states, so its weight in the filled states can be too high.", "These states are calculated without spin–orbit coupling, which would split Ba 5p."], "values": {"filled_shells": {"Ba 5p": {"electrons_per_atom": 6.0, "centre_eV": -12.79, "lower_mark_eV": -13.4, "upper_mark_eV": -12.2}, "Ni 3d": {"electrons_per_atom": 8.7, "centre_eV": -1.45, "lower_mark_eV": -4.0, "upper_mark_eV": -0.4}, "S 3p": {"electrons_per_atom": 4.7, "centre_eV": -3.59, "lower_mark_eV": -6.4, "upper_mark_eV": -1.0}}, "shares_within_0.3_eV_of_the_valence_band_top_percent": {"Ni 3d": 66, "S 3p": 27, "Ba 5d": 2, "the rest": 5}, "shares_within_0.3_eV_of_the_conduction_band_bottom_percent": {"Ni 3d": 45, "S 3p": 37, "Ba 5d": 5, "the rest": 12}, "shares_of_the_highest_filled_state_percent": {"Ni 3d": 58, "S 3p": 37, "Ba 5d": 1, "the rest": 3}, "shares_of_the_lowest_empty_state_percent": {"Ni 3d": 41, "S 3p": 40, "Ba 5d": 5, "the rest": 13}}, "structure": {"cell": {"a": 6.495, "b": 6.515, "c": 7.145, "beta": 109.43}, "sites": [["Ba", "2e", 0.2825, 0.25, 0.4927], ["Ni", "2a", 0, 0, 0], ["Ni", "2e", 0.5125, 0.25, 0.0079], ["S", "2e", 0.0254, 0.25, 0.8004], ["S", "2e", 0.7909, 0.25, 0.5134], ["S", "4f", 0.3595, 0.0034, 0.1237]], "relaxed_in": "r²SCAN", "starting_structure": "a guess, made by putting other elements into another crystal's structure, and relaxing or resizing it with learned potentials"}, "ground_state": {"method": "r²SCAN", "program": "our DFT code", "energy_above_hull_meV_per_atom": 33, "magnetic_order": "none"}, "notes_on_the_results": {"notes": ["The highest energy at which Ba 5p holds most of the states is −12.29 eV, and the next band begins 0.55 eV above that.", "The remaining notes are on the crystal's structure and ground state.", "At its size, the gap in r²SCAN is typically 20 to 40% too narrow, by our tests, and can be under half the real one."]}, "run_times": {"this_property": ["Our DFT code, r²SCAN single point with density of states, 2 runs (14 atoms, 5×5×5 k-mesh, 9×9×9 k-mesh for the density of states): 35 to 39 s each on 16 vCPUs (AMD EPYC).", "Of these, the runs added for the analysis of the shells (methods run: r²SCAN) used 9.3 vCPU-minutes.", "Of these, the runs added for the analysis of the band edges (methods run: r²SCAN) used 10 vCPU-minutes.", "A calculation may also rest on runs that weren't added for it."]}}